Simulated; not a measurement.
{"formula": "Sc10B2Br15", "space_group": "P-1", "property": "magnetic ground state among collinear orders", "method": {"name": "r²SCAN", "program": "dft", "known_error": "On oxides and halides that come out as metals without a U in our tests, it told rightly whether a magnet has a net moment or is an antiferromagnet in 25 of 44, and gave moments to 32 of 38 that have no magnetic order. Its competing phases and elements may have used any of our builds. Put on one zero, their energies agreed within 0.13 meV per atom in nine of ten, but about one magnetic run in fifty ended in another state."}, "notes": ["The moments are spins alone, and a site's is that within a sphere whose radius is about 0.4 of its atom's shortest bond.", "A label such as Sc1 counts that element's sites, in the structure's order.", "Without a U, r²SCAN can turn an insulating oxide or halide with moments into a metal.", "r²SCAN can give a metal moments that are too large, or that the real one lacks, and can choose the wrong order."], "caution": "Some of these results are doubtful; see the notes after them.", "values": {"magnetic_order": "ferromagnetic", "kind_of_order_is_decided_in_this_method": false, "net_moment_μB_per_formula_unit": 0.95, "magnetisation_T": 0.017, "site_moments_μB": {"Sc1": 0.04, "Sc2": 0.06, "Sc3": 0.04, "Sc4": 0.05, "Sc5": 0.05}, "spin_polarisation_at_fermi_level_percent": -55, "list_of_orders": [{"order": "parallel spins", "energy_meV_per_magnetic_atom": 0}, {"order": "no moments", "energy_meV_per_magnetic_atom": 0.9}]}, "structure": {"cell": {"a": 8.538, "b": 9.297, "c": 10.087, "alpha": 91.34, "beta": 114.5, "gamma": 110.79}, "sites": [["Sc", "2i", 0.2089, 0.6002, 0.7276], ["Sc", "2i", 0.284, 0.9269, 0.9519], ["Sc", "2i", 0.3299, 0.2501, 0.1759], ["Sc", "2i", 0.4187, 0.9562, 0.6831], ["Sc", "2i", 0.4757, 0.2897, 0.9082], ["B", "2i", 0.4697, 0.8227, 0.8804], ["Br", "1a", 0, 0, 0], ["Br", "2i", 0.0529, 0.3414, 0.2253], ["Br", "2i", 0.1165, 0.7004, 0.4722], ["Br", "2i", 0.1678, 0.0569, 0.7027], ["Br", "2i", 0.2351, 0.4117, 0.9424], ["Br", "2i", 0.29, 0.7634, 0.1782], ["Br", "2i", 0.3611, 0.1175, 0.414], ["Br", "2i", 0.4119, 0.4648, 0.6622]], "relaxed_in": "r²SCAN", "starting_structure": "a guess, made by putting other elements into another crystal's structure, and relaxing or resizing it with learned potentials"}, "ground_state": {"method": "r²SCAN", "program": "dft", "energy_above_hull_meV_per_atom": 0}, "notes_on_the_results": {"notes": ["By their coarse meshes of k-points, the list's energies can be several meV off.", "The polarisation is averaged over about 0.1 eV, and is negative since it favours the minority spin.", "The magnetic order is undecided, since the lowest states are too close to rank with confidence. One of them has no moments, and the values are for another. The pairs that Br bridges at over 140° are Sc–Br–Sc at 5.48 to 5.90 Å (170 to 180°).", "No state is clearly lower than this one, of those found from 13 collinear starts. The list's distances and energies, per Sc, are from rougher runs with fewer k-points, on the structure relaxed from parallel spins. With the full k-points, and relaxed only where that promised a gain, the best other state lies 1.3 meV per Sc higher. One rougher run, whose opposed spins are slight within the atomic spheres, ended 0.7 meV per Sc above parallel spins, and isn't counted among the other states."]}}